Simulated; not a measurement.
{"formula": "Ra3CdSi2O8", "space_group": "P-3m1", "property": "effective masses", "method": {"name": "r²SCAN without spin–orbit coupling or phonons, as the bare bands' conductivity masses, averaged over each edge's carriers at 300 K", "program": "The DFT code and BoltzTraP2 26.3.1"}, "notes": ["A carrier's mass is the harmonic mean over directions.", "The distance to the next band is the least at one k-point, among the states within 0.1 eV of the edge.", "The remaining notes are on the crystal's structure and ground state.", "Nearly all the compounds of Ra from which the hull is built are copies of like elements' compounds, so a missing competing phase is likelier than usual.", "The gap in r²SCAN is typically 20 to 30% too narrow, by our tests."], "caution": "Some of these results are doubtful; see the notes after them.", "structure": {"cell": {"a": 5.828, "c": 7.553}, "sites": [["Ra", "1a", 0, 0, 0], ["Ra", "2d", "1/3", "2/3", 0.3249], ["Cd", "1b", 0, 0, 0.5], ["Si", "2d", "1/3", "2/3", 0.7696], ["O", "2d", "1/3", "2/3", 0.9818], ["O", "6i", 0.1809, 0.8191, 0.6893]], "relaxed_in": "r²SCAN", "starting_structure": "a guess, made by putting other elements into another crystal's structure, with its cell estimated from like compounds, by learned potentials and a fit to DFT's volumes"}, "values": {"electron_mass_mₑ": 0.39, "electron_masses_by_direction_mₑ": {"in the ab plane": 0.37, "along c": 0.42}, "electron_density_of_states_mass_mₑ": 0.38, "effective_density_of_conduction_states_at_300_K_per_cm3": 5.8e+18, "conduction_bottom_at": "Γ", "distance_to_the_next_conduction_band_eV": 1.69, "hole_mass_mₑ": 3.5, "hole_masses_by_direction_mₑ": {"in the ab plane": 7.5, "along c": 1.7}, "hole_density_of_states_mass_mₑ": 7.6, "effective_density_of_valence_states_at_300_K_per_cm3": 5.3e+20, "valence_top_at": "K", "distance_to_the_next_valence_band_eV": 0.0}, "ground_state": {"method": "r²SCAN", "program": "dft", "energy_above_hull_meV_per_atom": 1, "magnetic_order": "none"}, "notes_on_the_results": {"on_the_method": {"known_error": "We have no test on bands as narrow as its holes', whose masses depend strongly on the functional, and whose real carriers often hop as small polarons, while in our tests the electrons' masses of 12 semiconductors were 8% off HSE06's."}}, "run_times": {"this_property": ["r²SCAN single point with band energies, 2 runs (14 atoms, 48 k-points): 20 s (bands at 24 k-points) and 46 s (bands at 38 k-points) on 4 vCPUs (Intel Xeon).", "r²SCAN single point with band energies, 4 runs (14 atoms, 48 k-points): from 17 s (bands at 233 k-points) to 37 s (bands at 320 k-points) on 16 vCPUs (Intel Xeon), summing to 98 s.", "BoltzTraP2, band interpolation and Boltzmann transport (14 atoms, 5 bands, 510 irreducible k-points): 23 s on 4 vCPUs (AMD EPYC).", "Together these used 32 vCPU-minutes."]}}